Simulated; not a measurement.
{"formula": "LaAl2B28", "space_group": "P1", "property": "orbital make-up of the electronic states", "method": {"name": "r²SCAN, with Löwdin's projections of the states", "program": "our DFT code", "known_error": "In our tests on 61 crystals, our DFT code and VASP agreed within 0.05 eV on a centre and 1 point on a share nine times in ten, but another choice of orbitals often changes a share by 10 to 60% of itself, and typically moves a centre by 0.1 eV, or by 0.3 for an early metal's d and 0.7 for a metal's p."}, "notes": ["Our DFT code projects the states on free atoms' orbitals, made orthogonal by Löwdin's method, and our own script averages over energy, so counts and shares are approximate.", "A shell's centre is the mean energy of the middle 80% of its filled states, over all its element's atoms, and its marks are the means around their 10% and 90% points. Its count includes its share of the bonds, so a formally empty shell has one too.", "Energies are from the valence-band top, and states are counted down to −12 eV, or −17 for La 5d, Al 3p and B 2p. A shell may have gaps between its marks, so its centre is a mean and needn't be a level. Weight in a distant band can pull a mark far out, and the centre too.", "The shares of the highest filled and the lowest empty state are means over any states that are degenerate with them. Those within 0.3 eV can differ, since a flatter band nearby can outweigh that state.", "The d shell of La is wide enough to take in part of the neighbours' states, so its weight in the filled states can be too high.", "The f shell of La is empty in the free atom, so its count is mixed in from other states, and its weight in the filled states depends much on the projection.", "r²SCAN puts the empty f levels of La too low, so their share of the lowest empty states can be too high."], "caution": "Some of these results are doubtful; see the notes after them.", "structure": {"cell": {"a": 7.291, "b": 7.322, "c": 10.969, "alpha": 103.92, "beta": 100.26, "gamma": 111.17}, "sites": [["La", "1a", -0.0025, -0.0004, 0.0008], ["La", "1a", 0.2043, 0.4865, 0.2861], ["Al", "1a", 0.5685, 0.1927, 0.6247], ["Al", "1a", 0.5971, 0.4845, 0.8839], ["Al", "1a", 0.6184, 0.7698, 0.1554], ["Al", "1a", 0.9511, 0.463, 0.5143], ["B", "1a", 0.2031, 0.6028, 0.7785], ["B", "1a", 0.204, 0.2565, 0.4447], ["B", "1a", 0.2017, 0.0981, 0.2818], ["B", "1a", 0.2059, 0.7592, 0.9397], ["B", "1a", 0.2205, 0.1165, 0.5551], ["B", "1a", 0.2212, 0.3683, 0.8017], ["B", "1a", 0.2252, 0.6197, 0.0566], ["B", "1a", 0.2269, 0.8727, 0.3055], ["B", "1a", 0.2315, 0.3752, 0.9713], ["B", "1a", 0.2362, 0.8744, 0.4721], ["B", "1a", 0.351, 0.6105, 0.9334], ["B", "1a", 0.3566, 0.1131, 0.4313], ["B", "1a", 0.3704, 0.2845, 0.7143], ["B", "1a", 0.3772, 0.6862, 0.6901], ["B", "1a", 0.3856, 0.526, 0.5354], ["B", "1a", 0.3817, 0.0257, 0.0301], ["B", "1a", 0.3808, 0.1873, 0.1919], ["B", "1a", 0.3803, 0.799, 0.2184], ["B", "1a", 0.4017, 0.2889, 0.0564], ["B", "1a", 0.4059, 0.7898, 0.5568], ["B", "1a", 0.5214, 0.5278, 0.6842], ["B", "1a", 0.517, 0.0285, 0.1866], ["B", "1a", 0.5608, 0.1953, 0.9718], ["B", "1a", 0.5629, 0.9462, 0.725], ["B", "1a", 0.5646, 0.4494, 0.227], ["B", "1a", 0.5743, 0.7014, 0.4787], ["B", "1a", 0.5708, 0.1852, 0.814], ["B", "1a", 0.5826, 0.6985, 0.3202], ["B", "1a", 0.6108, 0.7837, 0.9632], ["B", "1a", 0.6294, 0.7778, 0.8023], ["B", "1a", 0.625, 0.286, 0.4648], ["B", "1a", 0.6292, 0.0297, 0.0546], ["B", "1a", 0.6433, 0.5326, 0.5578], ["B", "1a", 0.6305, 0.2779, 0.3068], ["B", "1a", 0.6741, 0.4461, 0.0949], ["B", "1a", 0.6865, 0.9506, 0.5956], ["B", "1a", 0.7911, 0.1854, 0.224], ["B", "1a", 0.8026, 0.6939, 0.7257], ["B", "1a", 0.821, 0.6779, 0.0676], ["B", "1a", 0.8133, 0.452, 0.2508], ["B", "1a", 0.8149, 0.2903, 0.0888], ["B", "1a", 0.8216, 0.9531, 0.7468], ["B", "1a", 0.8221, 0.1867, 0.5631], ["B", "1a", 0.8287, 0.7932, 0.5913], ["B", "1a", 0.8429, 0.3659, 0.8445], ["B", "1a", 0.8444, 0.8651, 0.3507], ["B", "1a", 0.9625, 0.1003, 0.3093], ["B", "1a", 0.9687, 0.6086, 0.8088], ["B", "1a", 0.9731, 0.106, 0.4777], ["B", "1a", 0.9757, 0.6048, 0.9753], ["B", "1a", 0.9748, 0.3633, 0.7234], ["B", "1a", 0.9765, 0.8585, 0.2279], ["B", "1a", 0.9944, 0.2211, 0.8357], ["B", "1a", 0.9948, 0.3805, 0.9985], ["B", "1a", 0.9934, 0.7207, 0.3408], ["B", "1a", 0.9985, 0.8759, 0.5016]], "relaxed_in": "r²SCAN", "starting_structure": "a guess, made by putting other elements into another crystal's structure, and relaxing or resizing it with learned potentials"}, "values": {"filled_shells": {"La 5d": {"electrons_per_atom": 1.8, "centre_eV": -5.58, "lower_mark_eV": -11.0, "upper_mark_eV": -1.8}, "La 4f": {"electrons_per_atom": 0.3, "centre_eV": -3.36, "lower_mark_eV": -6.9, "upper_mark_eV": -1.1}, "Al 3p": {"electrons_per_atom": 1.2, "centre_eV": -8.08, "lower_mark_eV": -13.7, "upper_mark_eV": -2.7}, "B 2p": {"electrons_per_atom": 2.4, "centre_eV": -5.83, "lower_mark_eV": -12.0, "upper_mark_eV": -2.3}}, "shares_within_0.3_eV_of_the_valence_band_top_percent": {"B 2p": 36, "La 5d": 11, "Al 3p": 11, "La 4f": 2, "the rest": 40}, "shares_within_0.3_eV_of_the_conduction_band_bottom_percent": {"B 2p": 48, "La 5d": 30, "La 4f": 4, "Al 3p": 3, "the rest": 14}, "shares_of_the_highest_filled_state_percent": {"B 2p": 34, "Al 3p": 11, "La 5d": 6, "La 4f": 3, "the rest": 46}, "shares_of_the_lowest_empty_state_percent": {"B 2p": 47, "La 5d": 32, "Al 3p": 3, "La 4f": 2, "the rest": 15}}, "ground_state": {"method": "r²SCAN", "program": "our DFT code", "energy_above_hull_meV_per_atom": 15, "magnetic_order": "none"}, "notes_on_the_results": {"notes": ["The rest of the states lies in shells that aren't named, such as most elements' outer s, or in no orbital, as between the atoms. At the valence-band top it is so large that the named shells are a poor description. Most metals' empty p shells aren't projected on, so their neighbours' counts and shares take in part of that weight.", "The remaining notes are on the crystal's structure and ground state.", "The crystal's relaxation moved far from the starting structure.", "In r²SCAN, a gap as narrow as this crystal's is often half the real one, or less."]}, "run_times": {"this_property": ["Our DFT code, r²SCAN single point with density of states (62 atoms, 75 k-points, 486-point k-mesh for the density of states): 8.1 min on 16 vCPUs (AMD EPYC)."]}}